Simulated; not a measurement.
{"formula": "CsLu5Se8", "space_group": "C2/m", "property": "effective masses", "method": {"name": "r²SCAN+rVV10 without spin–orbit coupling or phonons, as the bare bands' conductivity masses, averaged over each edge's carriers at 300 K", "program": "The DFT code and BoltzTraP2 26.3.1", "known_error": "In our tests against HSE06 with spin–orbit coupling, r²SCAN's mean masses were 8% off for the electrons of 12 semiconductors and 13% off for the holes of nine, which were mostly too light."}, "notes": ["A carrier's mass is the harmonic mean over directions.", "The distance to the next band is the least at one k-point, among the states within 0.1 eV of the edge.", "Coordinates of k are in the reciprocal axes of the conventional cell.", "The remaining notes are on the crystal's structure and ground state.", "The gap in r²SCAN+rVV10 is typically 20 to 30% too narrow, by our tests."], "structure": {"cell": {"a": 20.547, "b": 4.019, "c": 9.859, "beta": 103.79}, "sites": [["Cs", "2a", 0, 0, 0], ["Lu", "2d", 0, 0.5, 0.5], ["Lu", "4i", 0.1564, 0, 0.4615], ["Lu", "4i", 0.2031, 0, 0.8439], ["Se", "4i", 0.0766, 0, 0.6558], ["Se", "4i", 0.2678, 0, 0.3477], ["Se", "4i", 0.3329, 0, 0.0019], ["Se", "4i", 0.4162, 0, 0.6863]], "relaxed_in": "r²SCAN+rVV10", "starting_structure": "a guess, made by putting other elements into a known structure and scaling its cell"}, "values": {"electron_mass_mₑ": 0.48, "electron_masses_by_direction_mₑ": {"along b": 0.21, "at 21° from the normal to the ab plane": 1.0, "at 2° from [10−1]": 1.6}, "electron_density_of_states_mass_mₑ": 0.68, "effective_density_of_conduction_states_at_300_K_per_cm3": 1.4e+19, "conduction_bottom_at": "zone-boundary point k = (1, 0, 0)", "distance_to_the_next_conduction_band_eV": 0.46, "hole_mass_mₑ": 0.76, "hole_masses_by_direction_mₑ": {"along b": 0.53, "at 6° from the normal to the bc plane": 0.58, "at 6° from c": 2.9}, "hole_density_of_states_mass_mₑ": 1.1, "effective_density_of_valence_states_at_300_K_per_cm3": 3.1e+19, "valence_top_at": "Γ", "distance_to_the_next_valence_band_eV": 0.0}, "ground_state": {"method": "r²SCAN+rVV10", "program": "dft", "energy_above_hull_meV_per_atom": 4, "magnetic_order": "none"}, "run_times": {"this_property": ["r²SCAN+rVV10 single point with band energies, 6 runs (14 atoms, 24 k-points): from 17 s (bands at 48 k-points) to 80 s (bands at 271 k-points) on 16 vCPUs (Intel Xeon), summing to 5.3 min.", "BoltzTraP2, band interpolation and Boltzmann transport (14 atoms, 5 bands, 794 irreducible k-points): 27 s on 4 vCPUs (AMD EPYC).", "Together these used 87 vCPU-minutes."]}}